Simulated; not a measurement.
{"property": "segregation of a dopant, solute or vacancy to a planar fault", "host": "GaN", "host_structure": "wurtzite", "fault": "I1 stacking fault on (0 0 0 1)", "guest": "As on a site of N, neutral", "series": ["Guests on sites of N at the I1 stacking fault on (0 0 0 1) in wurtzite GaN"], "definition": "A segregation energy is that of the cell with the guest at a site, less that with it at the reference, 11.3 Å from the fault's middle. A negative one means that the fault binds the guest. The record is for this charge alone, which needn't be the stable one.", "method": "r²SCAN, with plane waves and PAW, in a fixed periodic cell of 216 sites, in which the faults lie 23 Å apart and the guest 11.0 Å from its images. The learned potential PET-MAD, which knows no charge, relaxed 24 starts, with the guest or its neighbours pushed off each site. r²SCAN relaxed every atom, from each ideal site, shaken and without symmetry. The plane waves faded out smoothly about a cutoff of 510 eV, with Gaussian smearing of 0.01 eV, and energies are taken to zero width. The k-mesh was 2×2×1, shifted off Γ. The DFT code's search for lower electronic states ran on each final structure, and included magnetic ones. HSE06 and PBEsol repeated the main sites as single points on r²SCAN's structures, at 480 and 480 eV. The structures were scaled by 1.000 for PBEsol, which brings the pure host to that functional's own volume. There is no spin–orbit coupling, and no vibration or temperature. Neighbours are listed out to 2.37 Å, or to 1.22 times the nearest one's distance if that is more.", "known_errors": "No segregation energy has been checked against a measurement. Wider or longer cells moved ten guests' energies by 0.003 eV (3%) on average, and at most by 0.019. A search with about three times the starts, and harder shakes, changed one of 32 cases drawn at random by over 0.01 eV: an interstitial H, by 0.08. None of those guests had a lone pair.", "segregation_energy_on_the_site_nearest_the_fault's_middle_eV": {"r2SCAN": -0.06, "HSE06": -0.074, "PBEsol": -0.048}, "agreement": "The methods agree on the sign. They span 0.026, or 43% of their mean size.", "sites": [{"height_ang": 0.98, "segregation_energy_eV": {"r2SCAN": -0.06, "HSE06": -0.074, "PBEsol": -0.048}, "r2SCAN": {"without_the_guest": {"stacking": "cubic", "neighbours_ang": "3 Ga at 1.947, 1 Ga at 1.955", "bader_charge_e": -1.66}, "neighbours_ang": "3 Ga at 2.251, 1 Ga at 2.260", "move_off_the_site_ang": 0.04, "bader_charge_e": -1.01, "gap_on_a_mesh_that_misses_the_band_edges_eV": 2.8}}, {"height_ang": -1.62, "segregation_energy_eV": {"r2SCAN": -0.05, "HSE06": -0.057, "PBEsol": -0.04}, "r2SCAN": {"without_the_guest": {"stacking": "hexagonal", "neighbours_ang": "3 Ga at 1.946, 1 Ga at 1.953", "bader_charge_e": -1.66}, "neighbours_ang": "3 Ga at 2.249, 1 Ga at 2.267", "move_off_the_site_ang": 0.01, "bader_charge_e": -1.01, "gap_on_a_mesh_that_misses_the_band_edges_eV": 2.76}}, {"height_ang": 3.57, "segregation_energy_eV": {"r2SCAN": 0.008}, "r2SCAN": {"without_the_guest": {"stacking": "hexagonal", "neighbours_ang": "3 Ga at 1.946, 1 Ga at 1.953", "bader_charge_e": -1.67}, "neighbours_ang": "3 Ga at 2.251, 1 Ga at 2.259", "move_off_the_site_ang": 0.02, "bader_charge_e": -1.02, "gap_on_a_mesh_that_misses_the_band_edges_eV": 2.81}}, {"height_ang": -4.21, "segregation_energy_eV": {"r2SCAN": 0.001}, "r2SCAN": {"without_the_guest": {"stacking": "hexagonal", "neighbours_ang": "3 Ga at 1.946, 1 Ga at 1.953", "bader_charge_e": -1.67}, "neighbours_ang": "3 Ga at 2.251, 1 Ga at 2.263", "move_off_the_site_ang": 0.03, "bader_charge_e": -1.02, "gap_on_a_mesh_that_misses_the_band_edges_eV": 2.73}}, {"height_ang": -9.39, "segregation_energy_eV": {"r2SCAN": 0.0}, "r2SCAN": {"without_the_guest": {"stacking": "hexagonal", "neighbours_ang": "3 Ga at 1.946, 1 Ga at 1.953", "bader_charge_e": -1.67}, "neighbours_ang": "3 Ga at 2.251, 1 Ga at 2.263", "move_off_the_site_ang": 0.03, "bader_charge_e": -1.02, "gap_on_a_mesh_that_misses_the_band_edges_eV": 2.76}}, {"height_ang": 11.35, "role": "the reference", "stands_at_eV": 0.0, "r2SCAN": {"without_the_guest": {"stacking": "hexagonal", "neighbours_ang": "3 Ga at 1.946, 1 Ga at 1.953", "bader_charge_e": -1.67}, "neighbours_ang": "3 Ga at 2.251, 1 Ga at 2.263", "move_off_the_site_ang": 0.03, "bader_charge_e": -1.02, "gap_on_a_mesh_that_misses_the_band_edges_eV": 2.78}}], "change_in_the_fault's_energy_for_each_percent_of_those_sites_mJ_per_m2": {"about": "It's an estimate for dilute guests spread at random, with no segregation. One part sums the energies on the 4 atomic planes of N nearest the fault, and is uncertain by about 0.4, from the reference alone. The other is from the fault's own stress, as each per cent changes the lattice by +0.253%, taken as alike along all axes.", "r2SCAN": -1.4, "its_parts": {"from_the_sites": -1.8, "from_the_lattice": 0.5}}, "relaxation_volume_at_the_reference_from_the_cell's_pressure_r2SCAN_ang3": 17.3, "clean_fault_r2SCAN": {"energy_mJ_per_m2": 25.0, "expansion_along_the_normal_ang": 0.005, "volume_for_each_site_ang3": 11.38}, "perfect_crystal_r2SCAN": {"space_group": "P6_3mc (186)", "unstrained_cell_to_which_the_indices_refer": {"a_ang": 3.184, "b_ang": 3.184, "c_ang": 5.184, "alpha": 90.0, "beta": 90.0, "gamma": 120.0}, "bulk_modulus_at_fixed_shape_and_sites_GPa": 197, "unstrained_gap_eV": 2.37}, "structures_r2SCAN": {"about": "The atoms are those nearest the guest, in Å from it, with z along the fault's normal.", "cell_ang": [[9.551, -5.514, 0.0], [0.0, 11.029, 0.0], [-1.592, 0.919, 23.334]], "at_a_height_of_0.98_ang": ["As 0.000 0.000 0.000", "Ga 0.000 -2.113 0.776", "Ga 1.830 1.057 0.776", "Ga -1.830 1.056 0.776", "Ga 0.000 0.000 -2.260", "Ga 0.000 0.000 3.235", "N 1.643 -0.949 -2.649", "N -1.643 -0.949 -2.649", "N 0.000 1.897 -2.649", "N 1.641 2.833 0.038", "N 3.274 0.004 0.038", "N 1.633 -2.838 0.038", "N -1.641 2.833 0.038", "N -1.633 -2.838 0.038", "N -3.274 0.004 0.038", "N 0.000 -1.894 2.708", "N 1.640 0.947 2.708", "N -1.640 0.947 2.707"], "at_the_reference": ["As 0.000 0.000 0.000", "Ga -1.830 1.056 0.777", "Ga 0.000 -2.113 0.777", "Ga 1.830 1.056 0.777", "Ga 0.000 0.000 -2.263", "Ga 0.000 0.000 3.232", "N 0.000 -1.895 -2.665", "N 1.641 0.947 -2.665", "N -1.641 0.947 -2.665", "N 1.647 2.828 0.029", "N 3.273 0.012 0.029", "N -1.626 -2.841 0.029", "N 1.626 -2.841 0.029", "N -3.273 0.012 0.029", "N -1.647 2.828 0.029", "N -1.640 0.947 2.704", "N 1.640 0.947 2.704", "N 0.000 -1.894 2.704"]}, "run_times": ["r²SCAN relaxation of the perfect crystal, in the DFT code (4 atoms): 12 s on 8 vCPUs (AMD EPYC).", "r²SCAN relaxation of a fault, with single points of it and of the perfect crystal, in the DFT code (18 atoms): 34 s on 16 vCPUs (AMD EPYC).", "a search of a guest's sites and forms on the learned potential PET-MAD (216 atoms): 181 s on 16 vCPUs (AMD EPYC).", "r²SCAN runs of the wide cell without a guest, in the DFT code, 2 runs (216 atoms): 57 to 105 s each on 16 vCPUs (AMD EPYC, Intel Xeon).", "r²SCAN relaxation and single point of a guest at one site, in the DFT code, 6 runs (216 atoms): 340 to 703 s each on 16 vCPUs (AMD EPYC, Intel Xeon).", "HSE06 single points on r²SCAN's structures, in the DFT code (216 atoms): 4,476 s on 32 vCPUs (AMD EPYC 9755).", "PBEsol search for the perfect crystal's volume, in the DFT code (4 atoms): 4 s on 8 vCPUs (AMD EPYC).", "PBEsol single points on r²SCAN's structures, in the DFT code, 3 runs (216 atoms): 259 to 282 s each on 16 vCPUs (Intel Xeon, Intel Xeon 6975P-C)."]}